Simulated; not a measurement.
{"formula": "Ba2RhTaO6", "space_group": "P6_3/mmc", "property": "effective masses", "method": {"name": "r²SCAN without spin–orbit coupling or phonons, as the bare bands' conductivity masses, averaged over each edge's carriers at 300 K", "program": "The DFT code and BoltzTraP2 26.3.1"}, "notes": ["A carrier's mass is the harmonic mean over directions.", "The distance to the next band is the least at one k-point, among the states within 0.1 eV of the edge.", "Spin–orbit coupling on its heavy atoms can change the masses markedly.", "The remaining notes are on the crystal's structure and ground state.", "In our tests on compounds of Rh, Ir, Pd, Pt or Au with oxygen or a halogen, the gap in r²SCAN was typically 30 to 50% narrower than HSE06's, which may itself be too wide."], "caution": "Some of these results are doubtful; see the notes after them.", "values": {"electron_mass_mₑ": 3.0, "electron_masses_by_direction_mₑ": {"in the ab plane": 4.8, "along c": 1.7}, "electron_density_of_states_mass_mₑ": 8.3, "effective_density_of_conduction_states_at_300_K_per_cm3": 6e+20, "conduction_bottom_at": "M", "distance_to_the_next_conduction_band_eV": 0.0, "hole_mass_mₑ": 4.5, "hole_masses_by_direction_mₑ": {"in the ab plane": 3.2, "along c": 23}, "hole_density_of_states_mass_mₑ": 10, "effective_density_of_valence_states_at_300_K_per_cm3": 8.4e+20, "valence_top_at": "M", "distance_to_the_next_valence_band_eV": 0.0}, "structure": {"cell": {"a": 5.759, "c": 19.156}, "sites": [["Ba", "2a", 0, 0, 0], ["Ba", "2c", "1/3", "2/3", 0.25], ["Ba", "4f", "1/3", "2/3", 0.6399], ["Rh", "4e", 0, 0, 0.1795], ["Ta", "4f", "1/3", "2/3", 0.0627], ["O", "6g", 0.5, 0, 0], ["O", "6h", 0.8487, 0.6974, 0.25], ["O", "12k", 0.1716, 0.3432, 0.1186]], "relaxed_in": "r²SCAN", "starting_structure": "a guess, made by putting other elements into another crystal's structure, and relaxing or resizing it with learned potentials"}, "ground_state": {"method": "r²SCAN", "program": "dft", "energy_above_hull_meV_per_atom": 0, "magnetic_order": "none"}, "notes_on_the_results": {"notes": ["Two bands meet at the valence top, to within 5 meV.", "HSE06 puts the conduction bottom at Γ, so the electrons' masses may differ from these.", "With spin–orbit coupling the conduction bottom is at Γ, so the electrons' masses may differ from these.", "A check of the slopes at some points suggests that the interpolation makes the electrons about 8% too heavy."], "on_the_method": {"known_error": "We have no test on bands as narrow as its holes', whose masses depend strongly on the functional, and whose real carriers often hop as small polarons."}}, "run_times": {"this_property": ["r²SCAN single point with band energies, 6 runs (40 atoms, 32 k-points): from 17 s (bands at 16 k-points) to 2.1 min (bands at 320 k-points) on 16 vCPUs (AMD EPYC), summing to 5.8 min.", "r²SCAN single point with band energies (40 atoms, 32 k-points, bands at 2 k-points): 20 s on 4 vCPUs (AMD EPYC).", "BoltzTraP2, band interpolation and Boltzmann transport (40 atoms, 20 bands, 178 irreducible k-points): 25 s on 4 vCPUs (AMD EPYC).", "Together these used 95 vCPU-minutes."]}}